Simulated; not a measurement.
{"formula": "Hf3PTe3", "space_group": "I4_132", "property": "orbital make-up of the electronic states", "method": {"name": "r²SCAN, with Löwdin's projections of the states", "program": "our DFT code", "known_error": "In our tests on 61 crystals, our DFT code and VASP agreed within 0.05 eV on a centre and 1 point on a share nine times in ten, but another choice of orbitals often changes a share by 10 to 60% of itself, and typically moves a centre by 0.1 eV, or by 0.3 for an early metal's d and 0.7 for a metal's p."}, "notes": ["Our DFT code projects the states on free atoms' orbitals, made orthogonal by Löwdin's method, and our own script averages over energy, so counts and shares are approximate.", "A shell's centre is the mean energy of the middle 80% of its filled states, over all its element's atoms, and its marks are the means around their 10% and 90% points. Its count includes its share of the bonds, so a formally empty shell has one too.", "Energies are from the Fermi level, and states are counted down to −17 eV. A shell may have gaps between its marks, so its centre is a mean and needn't be a level. Weight in a distant band can pull a mark far out, and the centre too.", "Densities of states are of both spins, and are converged to about 5%, except beside narrow peaks and in dips. Those at the Fermi level are averaged over about 0.1 eV, so beside a steep edge they take in its tail.", "The rest of the states lies in shells that aren't named, such as most elements' outer s, or in no orbital, as between the atoms. Most metals' empty p shells aren't projected on, so their neighbours' counts and shares take in part of that weight.", "These states are calculated without spin–orbit coupling, which would split Hf 5d and Te 5p."], "caution": "The crystal's structure or ground state is in some doubt; see the notes after the results.", "values": {"filled_shells": {"Hf 5d": {"electrons_per_atom": 3.1, "centre_eV": -3.29, "lower_mark_eV": null, "upper_mark_eV": -0.7}, "P 3p": {"electrons_per_atom": 3.7, "centre_eV": -4.78, "lower_mark_eV": -6.2, "upper_mark_eV": -3.3}, "Te 5s": {"electrons_per_atom": 1.7, "centre_eV": -11.77, "lower_mark_eV": -12.6, "upper_mark_eV": -8.8}, "Te 5p": {"electrons_per_atom": 4.4, "centre_eV": -3.36, "lower_mark_eV": -5.4, "upper_mark_eV": -1.5}}, "states_at_the_fermi_level_per_eV_per_atom": 0.2, "mean_states_per_eV_per_atom_in_ranges_from_the_fermi_level": {"−1.5 to 0 eV": 0.37, "−0.3 to 0 eV": 0.23, "0 to 0.3 eV": 0.34, "0 to 1.5 eV": 0.42}, "shares_at_the_fermi_level_percent": {"Hf 5d": 71, "Te 5p": 21, "Te 5s": 1, "P 3p": 1, "the rest": 6}, "states_at_the_fermi_level_per_eV_per_atom_of_its_element": {"Hf 5d": 0.32, "P 3p": 0.013, "Te 5s": 0.005, "Te 5p": 0.095}}, "structure": {"cell": {"a": 11.123}, "sites": [["Hf", "24g", 0.125, 0.1051, 0.3551], ["P", "8a", 0.125, 0.125, 0.125], ["Te", "24h", 0.125, 0.381, 0.869]], "relaxed_in": "r²SCAN", "starting_structure": "a guess, made by putting other elements into another crystal's structure, and relaxing or resizing it with learned potentials"}, "ground_state": {"method": "r²SCAN", "program": "our DFT code", "energy_above_hull_meV_per_atom": 0, "magnetic_order": "none"}, "notes_on_the_results": {"notes": ["Part of Hf 5d lies far down, among the s bands, which pull its lower mark down to −8.9 eV, so that isn't given as a value.", "Within 1.5 eV of the Fermi level the density of states, per eV and atom and averaged over about 0.1 eV, is highest (0.80) at the upper end of that range. Within 1.5 eV of the Fermi level it is lowest (0.17) at −0.05 eV.", "The remaining notes are on the crystal's structure and ground state.", "The ground state's bands, in r²SCAN, touch or overlap only slightly, and that functional can close a real gap.", "Spin–orbit coupling takes the ground state's density of states at the Fermi level from 0.20 to 0.26 per eV per atom."]}, "run_times": {"this_property": ["Our DFT code, r²SCAN single point with density of states (28 atoms, 4×4×4 k-mesh, 9×9×9 k-mesh for the density of states): 4.4 min on 16 vCPUs (Intel Xeon)."]}}